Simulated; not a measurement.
{"series": "Adsorption of the hydrides of C, N, O and F on bare bixbyite Y₂O₃(111), beyond DFT", "what_changes": "the element", "about": "These values are gathered from the members' own records, and the series may have further members that aren't given here. A pair of members is compared in the methods that have both. The methods disagree on it if two put it in opposite orders, each by more than any stated margin, and it's otherwise too close to tell if one is within that margin. Signs are counted likewise. A percentage is null where the mean size is within the margin. Agreement between methods doesn't show that they're right.", "quantities": [{"quantity": "adsorption energy, in eV", "methods_and_checks": ["Plane-wave PAW DFT, with one adsorbate in a periodic slab's cell. A learned potential proposed the poses, r²SCAN+rVV10 relaxed the best, and the other functionals took its lowest structure, which they relaxed again on metals and left as it was elsewhere, so another form may be lower in them. Each value is for the lowest structure found in which the adsorbate stays whole, counted from the clean slab and the free adsorbate, and is negative for binding. A member that reacted in every start, or in effect in its lowest structure, is missing. Reactions weren't searched for and no barrier was calculated, so a member with no remark on a lower product may be only metastable too. Members can also differ in their cell, as each one's coverage shows, and unlike surfaces in their slab's thickness and in how fully they're ended. The methods beyond DFT are single points on r²SCAN+rVV10's structures. The RPA takes the whole slab and PBEsol's orbitals, and rSE adds renormalised single excitations. A CCSD(T)-corrected value is RPA+rSE's on the slab, or failing that r²SCAN+rVV10's, plus CCSD(T)'s difference from it on a capped cluster."], "members": [{"member": "NH3", "note": "0.5 per nm²; N bonded to the surface's Y at 2.56 Å, hydrogen-bonded; in RPA+rSE its class is unchecked against measurements", "RPA+rSE": -0.96, "RPA": -0.9, "r²SCAN+rVV10": -0.99, "rev-vdW-DF2": -0.91, "RPBE-D3": -0.84, "HSE06-D3": -0.99, "ωB97M-V": -1.0}, {"member": "H2O", "note": "0.5 per nm²; O bonded to the surface's Y at 2.46 Å, hydrogen-bonded; the search also met a lower product of a reaction, at -2.46 eV in r²SCAN+rVV10; in RPA+rSE its class is unchecked against measurements", "RPA+rSE": -0.95, "RPA": -0.87, "r²SCAN+rVV10": -1.03, "rev-vdW-DF2": -0.93, "RPBE-D3": -0.81, "HSE06-D3": -0.99, "ωB97M-V": -0.99}], "agreement": {"margin": 0.05, "all methods": {"on_each_member's_sign": {"agree": 2, "disagree": 0}, "on_each_pair's_order": {"agree": 0, "disagree": 0, "too_close_to_tell": 1}}, "RPA against RPA+rSE": {"on_each_member's_sign": {"agree": 2, "disagree": 0}, "on_each_pair's_order": {"agree": 0, "disagree": 0, "too_close_to_tell": 1}, "mean_difference": 0.07, "mean_absolute_difference_as_percent_of_the_mean_size": 7.3, "mean_absolute_difference_in_changes_between_members_as_percent_of_their_mean_size": null}, "r²SCAN+rVV10 against RPA+rSE": {"on_each_member's_sign": {"agree": 2, "disagree": 0}, "on_each_pair's_order": {"agree": 0, "disagree": 0, "too_close_to_tell": 1}, "mean_difference": -0.055, "mean_absolute_difference_as_percent_of_the_mean_size": 5.8, "mean_absolute_difference_in_changes_between_members_as_percent_of_their_mean_size": null}, "rev-vdW-DF2 against RPA+rSE": {"on_each_member's_sign": {"agree": 2, "disagree": 0}, "on_each_pair's_order": {"agree": 0, "disagree": 0, "too_close_to_tell": 1}, "mean_difference": 0.035, "mean_absolute_difference_as_percent_of_the_mean_size": 3.7, "mean_absolute_difference_in_changes_between_members_as_percent_of_their_mean_size": null}, "RPBE-D3 against RPA+rSE": {"on_each_member's_sign": {"agree": 2, "disagree": 0}, "on_each_pair's_order": {"agree": 0, "disagree": 0, "too_close_to_tell": 1}, "mean_difference": 0.13, "mean_absolute_difference_as_percent_of_the_mean_size": 13.6, "mean_absolute_difference_in_changes_between_members_as_percent_of_their_mean_size": null}, "HSE06-D3 against RPA+rSE": {"on_each_member's_sign": {"agree": 2, "disagree": 0}, "on_each_pair's_order": {"agree": 0, "disagree": 0, "too_close_to_tell": 1}, "mean_difference": -0.035, "mean_absolute_difference_as_percent_of_the_mean_size": 3.7, "mean_absolute_difference_in_changes_between_members_as_percent_of_their_mean_size": null}, "ωB97M-V against RPA+rSE": {"on_each_member's_sign": {"agree": 2, "disagree": 0}, "on_each_pair's_order": {"agree": 0, "disagree": 0, "too_close_to_tell": 1}, "mean_difference": -0.04, "mean_absolute_difference_as_percent_of_the_mean_size": 4.2, "mean_absolute_difference_in_changes_between_members_as_percent_of_their_mean_size": null}}}]}